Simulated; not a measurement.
{"series": "Adsorption of HF on amorphous Al₂O₃, beyond DFT", "what_changes": "how the surface is ended", "about": "These values are gathered from the members' own records, and the series may have further members that aren't given here. A pair of members is compared in the methods that have both. The methods disagree on it if two put it in opposite orders, each by more than any stated margin, and it's otherwise too close to tell if one is within that margin. Signs are counted likewise. A percentage is null where the mean size is within the margin. Agreement between methods doesn't show that they're right.", "quantities": [{"quantity": "adsorption energy, in eV", "methods_and_checks": ["Plane-wave PAW DFT, with one adsorbate in a periodic slab's cell. A learned potential proposed the poses, r²SCAN+rVV10 relaxed the best, and the other functionals took its lowest structure, which they relaxed again on metals and left as it was elsewhere, so another form may be lower in them. Each value is for the lowest structure found in which the adsorbate stays whole, counted from the clean slab and the free adsorbate, and is negative for binding. A member that reacted in every start, or in effect in its lowest structure, is missing. Reactions weren't searched for and no barrier was calculated, so a member with no remark on a lower product may be only metastable too. Members can also differ in their cell, as each one's coverage shows, and unlike surfaces in their slab's thickness and in how fully they're ended. The methods beyond DFT are single points on r²SCAN+rVV10's structures. The RPA takes the whole slab and PBEsol's orbitals, and rSE adds renormalised single excitations. A CCSD(T)-corrected value is RPA+rSE's on the slab, or failing that r²SCAN+rVV10's, plus CCSD(T)'s difference from it on a capped cluster."], "members": [{"member": "amorphous Al₂O₃ with 7.2 F per nm²", "note": "0.9 per nm²; F bonded to the surface's Al at 1.91 Å, hydrogen-bonded, with 1 Al–F bond of the slab opened; counted from a metastable form of the clean slab; the search also met a lower product of a reaction, at -1.89 eV in r²SCAN+rVV10; in r²SCAN+rVV10 its class is unchecked against measurements; in RPA+rSE its class is unchecked against measurements", "RPA+rSE": -0.91, "RPA": -0.8, "r²SCAN+rVV10": -1.0, "rev-vdW-DF2": -0.91, "RPBE-D3": -0.79, "HSE06-D3": -0.89, "ωB97M-V": -0.9}, {"member": "amorphous Al₂O₃ with 7.2 OH per nm²", "note": "0.9 per nm²; hydrogen-bonded; counted from a metastable form of the clean slab; the search also met a lower product of a reaction, at -1.10 eV in r²SCAN+rVV10; in r²SCAN+rVV10 its class is unchecked against measurements; in RPA+rSE its class is unchecked against measurements", "RPA+rSE": -0.86, "RPA": -0.7, "r²SCAN+rVV10": -0.94, "rev-vdW-DF2": -0.89, "RPBE-D3": -0.82, "HSE06-D3": -0.86, "ωB97M-V": -0.8}], "agreement": {"margin": 0.05, "all methods": {"on_each_member's_sign": {"agree": 2, "disagree": 0}, "on_each_pair's_order": {"agree": 0, "disagree": 0, "too_close_to_tell": 1}}, "RPA against RPA+rSE": {"on_each_member's_sign": {"agree": 2, "disagree": 0}, "on_each_pair's_order": {"agree": 0, "disagree": 0, "too_close_to_tell": 1}, "mean_difference": 0.135, "mean_absolute_difference_as_percent_of_the_mean_size": 15.3, "mean_absolute_difference_in_changes_between_members_as_percent_of_their_mean_size": 100.0}, "r²SCAN+rVV10 against RPA+rSE": {"on_each_member's_sign": {"agree": 2, "disagree": 0}, "on_each_pair's_order": {"agree": 0, "disagree": 0, "too_close_to_tell": 1}, "mean_difference": -0.085, "mean_absolute_difference_as_percent_of_the_mean_size": 9.6, "mean_absolute_difference_in_changes_between_members_as_percent_of_their_mean_size": 20.0}, "rev-vdW-DF2 against RPA+rSE": {"on_each_member's_sign": {"agree": 2, "disagree": 0}, "on_each_pair's_order": {"agree": 0, "disagree": 0, "too_close_to_tell": 1}, "mean_difference": -0.015, "mean_absolute_difference_as_percent_of_the_mean_size": 1.7, "mean_absolute_difference_in_changes_between_members_as_percent_of_their_mean_size": 60.0}, "RPBE-D3 against RPA+rSE": {"on_each_member's_sign": {"agree": 2, "disagree": 0}, "on_each_pair's_order": {"agree": 0, "disagree": 0, "too_close_to_tell": 1}, "mean_difference": 0.08, "mean_absolute_difference_as_percent_of_the_mean_size": 9.0, "mean_absolute_difference_in_changes_between_members_as_percent_of_their_mean_size": 160.0}, "HSE06-D3 against RPA+rSE": {"on_each_member's_sign": {"agree": 2, "disagree": 0}, "on_each_pair's_order": {"agree": 0, "disagree": 0, "too_close_to_tell": 1}, "mean_difference": 0.01, "mean_absolute_difference_as_percent_of_the_mean_size": 1.1, "mean_absolute_difference_in_changes_between_members_as_percent_of_their_mean_size": 40.0}, "ωB97M-V against RPA+rSE": {"on_each_member's_sign": {"agree": 2, "disagree": 0}, "on_each_pair's_order": {"agree": 0, "disagree": 0, "too_close_to_tell": 1}, "mean_difference": 0.035, "mean_absolute_difference_as_percent_of_the_mean_size": 4.0, "mean_absolute_difference_in_changes_between_members_as_percent_of_their_mean_size": 100.0}}}]}